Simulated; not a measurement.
{"property": "segregation of a dopant, solute or vacancy to a planar fault", "host": "GaP", "host_structure": "zinc-blende", "fault": "intrinsic stacking fault on (1 1 1)", "guest": "Sn on a site of Ga, at a charge of +1", "series": ["Guests on sites of Ga at the intrinsic stacking fault on (1 1 1) in zinc-blende GaP"], "definition": "A segregation energy is that of the cell with the guest at a site, less that with it at the reference, 12.2 Å from the fault's middle. A negative one means that the fault binds the guest. The cell has a uniform background of opposite charge, and no free carriers. The record is for this charge alone, which needn't be the stable one. The fault is polar: in r²SCAN an electron's potential energy steps by −0.003 eV across it, as the height rises towards the cation face. So a positive guest lies 0.003 eV higher anywhere above the fault, until free carriers screen the step. Its energies are shifted to count from the crystal on the other side, with the repeated cell's own field taken out. Every method takes r²SCAN's step, so they agree more than they otherwise would. ", "method": "r²SCAN in VASP 6.6.1, with plane waves and PAW, in a fixed periodic cell of 192 sites, in which the faults lie 25 Å apart and the guest 13.4 Å from its images. The learned potential PET-MAD, which knows no charge, relaxed 24 starts, with the guest or its neighbours pushed off each site. r²SCAN relaxed every atom, from each ideal site, shaken and without symmetry. It took the PAW files P, Ga and Sn_d, and our own optimiser moved the atoms. Any Bader charges are critic2's, on VASP's grid, and any moments are within the PAW spheres. The plane waves had a cutoff of 350 eV, with Gaussian smearing of 0.01 eV, and energies are taken to zero width. The k-mesh was 2×2×1, shifted off Γ. Each final structure was run with and without spin, unless it had closed shells and a gap of over 0.4 eV, and the lower state kept. HSE06 and PBEsol repeated the main sites as single points on r²SCAN's structures, at 350 and 350 eV. The structures were scaled by 1.001 for PBEsol, which brings the pure host to that functional's own volume. HSE06 began from r²SCAN's spin, at the one k-point (¼, ¼, ¼) and with a coarser grid for the orbitals, and its energies add r²SCAN's change from those to its own mesh and grid. There is no spin–orbit coupling, and no vibration or temperature. Neighbours are listed out to 2.89 Å, or to 1.22 times the nearest one's distance if that is more. The clean fault's and the perfect crystal's values are from smaller cells, with their own meshes and cutoffs. VASP's warning BRMIX is harmless where it comes from starting a charged cell with neutral atoms' densities.", "known_errors": "No segregation energy has been checked against a measurement. Wider or longer cells moved ten guests' energies by 0.003 eV (3%) on average, and at most by 0.019. A search with about three times the starts, and harder shakes, changed one of 32 cases drawn at random by over 0.01 eV: an interstitial H, by 0.08. None of those guests had a lone pair. Any checks and tests that are quoted were made in another program, our DFT code, on like cells. On 33 cases in semiconductors, the two programs' segregation energies differed on average by 0.005 eV (2%) in r²SCAN and 0.004 (2%) in HSE06, and at most by 0.04 of 1.5 eV.", "segregation_energy_on_the_site_nearest_the_fault's_middle_eV": {"r2SCAN": -0.035, "HSE06": -0.03, "PBEsol": -0.031}, "agreement": "The methods agree on the sign. They span 0.005, or 16% of their mean size.", "sites": [{"height_ang": 0.4, "segregation_energy_eV": {"r2SCAN": -0.035, "HSE06": -0.03, "PBEsol": -0.031}, "r2SCAN": {"without_the_guest": {"stacking": "hexagonal", "neighbours_ang": "3 P at 2.369, 1 P at 2.377"}, "neighbours_ang": "3 P at 2.498, 1 P at 2.504", "move_off_the_site_ang": 0.0, "bader_charge_e": 1.0, "gap_on_a_mesh_that_misses_the_band_edges_eV": 1.9}}, {"height_ang": -2.78, "segregation_energy_eV": {"r2SCAN": -0.022, "HSE06": -0.016, "PBEsol": -0.02}, "r2SCAN": {"without_the_guest": {"stacking": "hexagonal", "neighbours_ang": "3 P at 2.369, 1 P at 2.377"}, "neighbours_ang": "3 P at 2.498, 1 P at 2.503", "move_off_the_site_ang": 0.0, "bader_charge_e": 1.0, "gap_on_a_mesh_that_misses_the_band_edges_eV": 1.98}}, {"height_ang": 3.57, "segregation_energy_eV": {"r2SCAN": -0.013}, "r2SCAN": {"without_the_guest": {"stacking": "cubic", "neighbours_ang": "4 P at 2.368"}, "neighbours_ang": "4 P at 2.496", "move_off_the_site_ang": 0.0, "bader_charge_e": 1.0, "gap_on_a_mesh_that_misses_the_band_edges_eV": 1.93}}, {"height_ang": -5.94, "segregation_energy_eV": {"r2SCAN": -0.001}, "r2SCAN": {"without_the_guest": {"stacking": "cubic", "neighbours_ang": "4 P at 2.367"}, "neighbours_ang": "4 P at 2.496", "move_off_the_site_ang": 0.0, "bader_charge_e": 1.0, "gap_on_a_mesh_that_misses_the_band_edges_eV": 1.99}}, {"height_ang": 9.88, "segregation_energy_eV": {"r2SCAN": 0.002}, "r2SCAN": {"without_the_guest": {"stacking": "cubic", "neighbours_ang": "4 P at 2.367"}, "neighbours_ang": "4 P at 2.496", "move_off_the_site_ang": 0.0, "bader_charge_e": 1.0, "gap_on_a_mesh_that_misses_the_band_edges_eV": 1.97}}, {"height_ang": -12.25, "role": "the reference", "stands_at_eV": 0.0, "r2SCAN": {"without_the_guest": {"stacking": "cubic", "neighbours_ang": "4 P at 2.367"}, "neighbours_ang": "4 P at 2.496", "move_off_the_site_ang": 0.0, "bader_charge_e": 1.0, "gap_on_a_mesh_that_misses_the_band_edges_eV": 1.99}}], "clean_fault_r2SCAN": {"energy_mJ_per_m2": 45.1, "expansion_along_the_normal_ang": 0.031, "volume_for_each_site_ang3": 20.44}, "perfect_crystal_r2SCAN": {"space_group": "F-43m (216)", "unstrained_cell_to_which_the_indices_refer": {"a_ang": 5.466, "b_ang": 5.466, "c_ang": 5.466, "alpha": 90.0, "beta": 90.0, "gamma": 90.0}, "bulk_modulus_at_fixed_shape_and_sites_GPa": 91, "unstrained_gap_on_its_own_denser_mesh_eV": 1.9}, "structures_r2SCAN": {"about": "The atoms are those nearest the guest, in Å from it, with z along the fault's normal.", "cell_ang": [[11.596, -6.695, 0.0], [0.0, 13.39, 0.0], [0.0, 0.0, 25.28]], "at_a_height_of_0.4_ang": ["Sn 0.000 0.000 0.000", "P -2.038 -1.176 -0.839", "P 0.001 2.353 -0.839", "P 2.039 -1.177 -0.839", "P 0.000 0.000 2.504", "Ga -1.943 -3.399 0.017", "Ga 1.943 -3.399 0.017", "Ga -1.972 3.382 0.017", "Ga 1.973 3.382 0.017", "Ga 3.916 0.017 0.017", "Ga -3.916 0.017 0.017", "Ga -1.974 -1.140 3.201", "Ga 0.001 2.280 3.202", "Ga 1.976 -1.140 3.202", "Ga -1.946 -1.124 -3.235", "Ga 0.001 2.249 -3.234", "Ga 1.948 -1.124 -3.235", "P 0.001 0.000 -3.970"], "at_the_reference": ["Sn 0.000 0.000 0.000", "P -0.001 0.000 2.496", "P 2.037 1.176 -0.837", "P -0.001 -2.352 -0.837", "P -2.037 1.176 -0.835", "Ga 1.972 -3.381 0.015", "Ga 1.941 3.400 0.015", "Ga 3.915 -0.019 0.015", "Ga -3.915 -0.019 0.015", "Ga -1.974 -3.382 0.015", "Ga -1.942 3.400 0.015", "Ga -1.975 -1.141 3.192", "Ga 1.974 -1.140 3.192", "Ga 0.000 2.280 3.192", "Ga -1.942 1.121 -3.219", "Ga 1.942 1.121 -3.220", "Ga 0.000 -2.243 -3.220"]}, "run_times": ["r²SCAN relaxation of the perfect crystal, in VASP (2 atoms): 101 s on 16 vCPUs (AMD EPYC).", "r²SCAN relaxation of a fault, with single points of it and of the perfect crystal, in VASP, 2 runs (16 to 28 atoms): 379 to 705 s each on 32 vCPUs (AMD EPYC).", "a search of a guest's sites and forms on the learned potential PET-MAD (192 atoms): 93 s on 16 vCPUs (Intel Xeon).", "r²SCAN runs of the wide cell without a guest, in VASP, 2 runs (192 atoms): 466 to 2,044 s each on 32 vCPUs (AMD EPYC).", "r²SCAN relaxation and single point of a guest at one site, in VASP, 6 runs (192 atoms): 1,158 to 1,741 s each on 32 vCPUs (AMD EPYC).", "HSE06 single points on r²SCAN's structures, in VASP, 3 runs (192 atoms): 1,613 to 2,258 s each on 32 vCPUs (AMD EPYC).", "PBEsol search for the perfect crystal's volume, in VASP (2 atoms): 11 s on 16 vCPUs (AMD EPYC).", "PBEsol single points on r²SCAN's structures, in VASP, 3 runs (192 atoms): 254 to 271 s each on 32 vCPUs (AMD EPYC)."]}